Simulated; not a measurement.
{"material": "amorphous Al₅₉Si₄₁ oxynitride with 39% N", "family": "silicate, aluminate and oxynitride glasses", "design": {"Al": 59, "Mg": 0, "Sr": 0, "La": 0, "Y": 0, "Sc": 0, "Ta": 0, "Ti": 0, "nitrogen": 39}, "nominal_atomic_percent": {"Al": 24.31, "Si": 16.89, "O": 35.86, "N": 22.93}, "method": "One small cell of this glass, which a learned potential quenched from the melt. r²SCAN in the DFT code relaxed the atoms without spin, in a cell whose volume the potential had set, and HSE06 was run on the result. A gap lies between a cell's highest filled and lowest empty levels at Γ, so tail and defect states count. The formation energy is from the elements' crystals and O₂ and N₂ molecules, with no correction. The quench is many orders of magnitude faster than any real melt's, and the glass has no hydrogen or pores, so a deposited film may be denser or lighter. This composition may crystallise, unmix or lose nitrogen when it is really melted.", "check_against_measurements": "None of these values has been checked against measurements.", "atoms_in_the_cell": {"Al": 19, "N": 19, "O": 28, "Si": 14}, "shows_crystalline_order": false, "formation_energy_ev_per_atom": -2.183, "r2scan_gap_ev": 2.618, "hse06_gap_ev": 3.493, "relaxation": {"converged": true, "steps": 5, "energy_change_ev": -0.118, "largest_force_left_ev_per_angstrom": 0.06}, "structure_from_the_learned_potential": {"cubic_cell_side_angstrom": 9.804, "positions_angstrom": {"Al": [[3.215, 4.89, 0.963], [2.003, 7.235, 4.641], [6.167, 0.817, 3.734], [1.409, 2.619, 0.202], [2.294, 4.049, 4.012], [9.573, 4.838, 0.388], [7.528, 2.878, 4.683], [2.288, 2.538, 6.726], [9.252, 3.048, 2.749], [9.012, 8.859, 3.628], [9.772, 7.661, 6.596], [7.47, 5.465, 3.041], [9.489, 2.798, 7.329], [4.832, 5.849, 2.879], [3.628, 9.732, 5.24], [7.782, 0.585, 6.811], [0.194, 0.459, 8.403], [6.26, 2.894, 1.844], [9.725, 4.935, 5.357]], "N": [[8.393, 5.668, 1.496], [6.608, 3.087, 0.062], [8.535, 4.294, 4.071], [7.513, 9.363, 4.55], [8.465, 1.472, 8.421], [6.377, 5.314, 7.931], [5.814, 2.28, 4.789], [5.018, 2.964, 7.416], [6.297, 6.823, 3.525], [8.838, 4.152, 8.516], [8.719, 8.313, 1.824], [2.542, 1.63, 1.349], [4.037, 9.005, 1.26], [1.311, 1.993, 8.198], [8.831, 6.099, 6.467], [4.022, 6.538, 1.165], [1.118, 2.793, 3.418], [9.416, 2.904, 0.905], [6.446, 7.714, 0.204]], "O": [[7.61, 2.11, 2.936], [6.067, 0.379, 7.158], [3.396, 4.636, 2.761], [4.256, 4.134, 9.642], [0.74, 9.383, 9.741], [5.258, 1.419, 2.097], [6.001, 4.458, 2.572], [8.426, 2.071, 5.961], [5.962, 7.432, 6.114], [4.47, 1.094, 9.267], [5.084, 9.282, 4.379], [8.718, 6.719, 9.068], [5.395, 4.867, 5.429], [2.671, 0.581, 3.986], [3.025, 8.194, 5.892], [9.23, 9.269, 7.089], [3.946, 8.062, 8.571], [3.27, 3.334, 5.399], [0.414, 8.045, 4.775], [0.504, 0.211, 2.656], [1.46, 7.276, 7.507], [3.515, 1.007, 6.672], [1.563, 7.768, 1.823], [1.585, 4.498, 0.389], [3.372, 7.27, 3.535], [3.855, 6.031, 7.044], [0.825, 3.602, 6.223], [1.483, 5.549, 4.641]], "Si": [[1.786, 1.355, 2.889], [4.838, 7.814, 0.196], [4.859, 1.268, 7.709], [7.903, 7.171, 0.767], [8.201, 2.755, 9.472], [5.454, 5.988, 6.647], [4.044, 0.869, 1.027], [4.924, 3.311, 5.714], [0.414, 8.861, 1.385], [3.049, 7.408, 7.392], [3.169, 7.782, 1.986], [8.12, 5.628, 7.927], [6.294, 8.091, 4.622], [5.588, 3.938, 8.759]]}}, "structure_relaxed_by_dft": {"cubic_cell_side_angstrom": 9.804, "positions_angstrom": {"Al": [[3.203, 4.897, 0.949], [1.991, 7.248, 4.615], [6.188, 0.797, 3.719], [1.414, 2.616, 0.214], [2.294, 4.056, 4.009], [9.573, 4.841, 0.383], [7.502, 2.887, 4.685], [2.279, 2.582, 6.74], [9.252, 3.052, 2.754], [9.005, 8.838, 3.587], [9.761, 7.66, 6.621], [7.463, 5.45, 3.027], [9.485, 2.806, 7.343], [4.848, 5.839, 2.846], [3.647, 9.735, 5.247], [7.772, 0.612, 6.887], [0.195, 0.467, 8.425], [6.247, 2.882, 1.842], [9.717, 4.944, 5.348]], "N": [[8.388, 5.663, 1.487], [6.62, 3.1, 0.074], [8.525, 4.29, 4.07], [7.506, 9.337, 4.499], [8.472, 1.469, 8.442], [6.387, 5.32, 7.953], [5.789, 2.26, 4.778], [5.03, 2.964, 7.428], [6.296, 6.82, 3.491], [8.841, 4.15, 8.52], [8.723, 8.332, 1.781], [2.551, 1.639, 1.375], [4.034, 8.993, 1.257], [1.299, 2.019, 8.198], [8.829, 6.101, 6.465], [4.018, 6.53, 1.143], [1.113, 2.787, 3.444], [9.426, 2.896, 0.915], [6.45, 7.703, 0.193]], "O": [[7.607, 2.103, 2.945], [6.06, 0.375, 7.197], [3.392, 4.636, 2.758], [4.254, 4.142, 9.642], [0.799, 9.408, 9.747], [5.259, 1.4, 2.083], [5.995, 4.443, 2.565], [8.382, 2.102, 5.997], [5.972, 7.416, 6.092], [4.453, 1.092, 9.277], [5.076, 9.264, 4.359], [8.736, 6.738, 9.054], [5.446, 4.837, 5.459], [2.672, 0.584, 4.003], [3.01, 8.204, 5.888], [9.238, 9.279, 7.102], [3.944, 8.054, 8.564], [3.27, 3.356, 5.413], [0.397, 8.034, 4.774], [0.51, 0.222, 2.657], [1.46, 7.261, 7.512], [3.521, 1.015, 6.676], [1.556, 7.781, 1.829], [1.581, 4.492, 0.39], [3.362, 7.265, 3.52], [3.86, 6.039, 7.019], [0.814, 3.606, 6.219], [1.478, 5.553, 4.625]], "Si": [[1.786, 1.357, 2.902], [4.849, 7.805, 0.185], [4.853, 1.275, 7.728], [7.909, 7.163, 0.738], [8.208, 2.758, 9.482], [5.472, 5.979, 6.653], [4.033, 0.853, 1.033], [4.932, 3.299, 5.724], [0.424, 8.88, 1.374], [3.049, 7.409, 7.386], [3.163, 7.764, 1.973], [8.134, 5.63, 7.94], [6.291, 8.078, 4.594], [5.6, 3.942, 8.781]]}}, "run_times": ["a learned potential's quench at 7 K/ps in LAMMPS, 4 melts to a run, 4 runs (398 atoms): 4,699 to 4,838 s each on 4 vCPUs (AMD EPYC).", "a learned potential's quench of 6 small cells in LAMMPS (80 atoms): 304 s on 4 vCPUs (AMD EPYC).", "r²SCAN relaxation, 6 runs (78 to 80 atoms): 16 to 49 s each on 16 vCPUs (AMD EPYC, Intel Xeon).", "r²SCAN single point, 6 runs (78 to 80 atoms): 6 to 10 s each on 16 vCPUs (AMD EPYC, Intel Xeon).", "HSE06 single point, 6 runs (78 to 80 atoms): 19 to 32 s each on 16 vCPUs (AMD EPYC, Intel Xeon)."]}